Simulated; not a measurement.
{"reaction": "Ti(CH3)Cl3 + Si2H6 → TiH(CH3)Cl2 + SiH3SiH2Cl", "what": "Exchange of ligands in the gas: Cl on Ti changes places with H on the Si of Si2H6.", "about": "One reaction of two uncharged molecules in the gas. The first is a precursor for atomic layer or chemical vapour deposition, a fragment of one or the product of its earlier exchanges, and the other a co-reactant, etchant, by-product or radical that it may meet. Such reactions run where doses overlap, and are only analogues of those on a surface. The reaction was listed by rule, so the same pair may react faster in another way, and its molecules may never have been made. Each is taken as a monomer, though some, such as BH3 and many of Al's, dimerise. Formulas show which atoms are joined, and no multiple bonds.", "method": {"program": "PySCF 2.15.1, in Gaussian basis sets with density fitting. Elements beyond Kr have scalar-relativistic core potentials, and lighter ones no relativity.", "search": "The learned potential OrbMol-v2 searched each molecule's shapes, conformers and spins. It sought the path from random guesses with the bonds half made, and by drawing the free molecules together, and followed each saddle down on both sides. Isomers of one complex are taken to interconvert freely.", "structures": "The lowest few forms of each molecule and the lowest path's saddles were relaxed in ωB97X-D3(BJ), in def2-TZVP with def2-SVP on C and H. So were that path's intermediates, and the reactants' complex and the deepest one where the potential binds them by over 34 kJ/mol, in one whole spin. That functional also gave the harmonic vibrations (by finite differences), the dipoles, the Mayer bond orders and the Hirshfeld charges, whose free atoms are spherical, spin-restricted Hartree–Fock ones.", "energies": "Single points on those structures in def2-TZVPD, with no counterpoise correction. ωB97M-V is the main method, and each molecule has the spin that is lowest in it. Open shells are unrestricted, and so is a singlet saddle, pair's complex or molecule with a partly filled d shell, where ωB97X-D3(BJ) finds that lower. Those states were tested for stability only in that functional, from which the others start. The d⁰ molecules of Cr, Ru and Os were tested too, unless a doubt says otherwise, but are taken as open shells only where all four functionals prefer that by 8 kJ/mol or more, since exact exchange favours it. Other singlet molecules are restricted and untested. r²SCAN has no exact exchange, and usually puts barriers too low. Spin–orbit coupling is left out, but for the levels of free O, OH and halogen atoms, which are from separate first-order PBE0 runs in our DFT code.", "CCSD(T)": "On restricted Hartree–Fock orbitals with a frozen core, in def2-TZVPP, plus MP2's change on going to def2-QZVPP. It isn't extrapolated to a complete basis. Transition metals' outer s and p shells, and the d shells of Ga to Br and In to I, are correlated in these valence bases with no counterpoise correction, which overbinds their saddles and complexes (by up to 26 kJ/mol, or 39%, in a few tests in MP2).", "thermal_terms": "Ideal gases at 1 bar, of rigid rotors with unscaled harmonic vibrations, each in one conformer. The entropy of modes under about 100 cm⁻¹ is damped by Grimme's formula. All the methods share these terms.", "rates": "Transition-state theory from the free reactants over each saddle, with Eckart's tunnelling. That is in series with their meeting, as hard spheres 5 Å across, and with the products' parting, by detailed balance with such a meeting (or for a single product, with its falling apart at kT/h). They're forward rates, in the limit of high pressure, with any complex in a steady state. An error of 10 kJ/mol changes one eightfold at 300 °C. The shared entropies' error can be tenfold too, and isn't in the spread."}, "known_errors": ["Against measurements on small molecules, ωB97M-V missed three of our five marks. Its reaction enthalpies are off by 7 kJ/mol on average (8%) in 27 cases with no transition metal, which passed, and by 20 (24%) in 14 with one, which missed. Its 16 rates of abstraction are off threefold on average, which passed. Its 12 other rates are off twentyfold, and their changes between like cases by 106%, which missed. The worst are its only two of transition metals: Ti(NMe2)4 with NH3 is ten million times too slow, for no known reason, and Fe(CO)4 with H2, which changes spin, 20,000 times too fast. Its 20 activation energies are off by 7 kJ/mol (42%), which missed. In that order CCSD(T), which lacks that Ti case, is off by 6%, 16%, elevenfold, eightfold and 21%. Four more cases have no calculated rate. Nearly all the rates are of silanes and germanes, and none is of Mo, W, Ru, Rh or Ir, nor of an exchange between centres, a silylation, an addition to an oxo or a transfer of O.", "In 47 random cases with a rate, most of them small, a separate search from other random starts gave one over ten times higher in 1 (2%), by 300,000 times, and over ten times lower in 2.", "DFT refines only the potential's lowest saddle for a stage, unless that fails. "], "molecules": {"Ti(CH3)Cl3": {"spin": "singlet", "reacting_bonds": ["Ti–Cl 2.17 Å, order 1.15"], "dipole_D": 1.74, "symmetry_number": 3}, "Si2H6": {"spin": "singlet", "reacting_bonds": ["Si–H 1.49 Å, order 0.95"], "charges_e": ["Si +0.20"], "dipole_D": 0.0, "symmetry_number": 6}, "TiH(CH3)Cl2": {"spin": "singlet", "reacting_bonds": ["Ti–H 1.68 Å, order 0.97"], "dipole_D": 1.76, "symmetry_number": 1}, "SiH3SiH2Cl": {"spin": "singlet", "reacting_bonds": ["Si–Cl 2.06 Å, order 1.11"], "charges_e": ["Si +0.25"], "dipole_D": 1.44, "symmetry_number": 1}}, "reaction_enthalpy_at_298_K_kJ_mol": {"ωB97M-V": 97.0, "PW6B95-D3(BJ)": 107.3, "PBE0-D3(BJ)": 107.8, "r²SCAN-D4": 117.0, "CCSD(T)": 112.0, "range": "20.0 kJ/mol, 18% of their mean size", "signs": "agree"}, "of_which_zero_point_kJ_mol": -4.0, "reaction_entropy_at_298_K_J_mol_K": 33.0, "ωB97M-V_reaction_free_energy_at_1_bar_kJ_mol": {"100 °C": 84.9, "200 °C": 81.9, "300 °C": 78.9, "400 °C": 75.9}, "paths": [{"whole_spin": "singlet", "tries": 128, "path": "The lowest found. A lower one may exist.", "stages": [{"saddle_between": "the reactants' complex and the products' complex, by descents on the potential, whose saddle is like this one", "imaginary_mode_cm-1": "255i", "enthalpy_over_the_free_reactants_at_298_K_kJ_mol": {"ωB97M-V": 115.1, "PW6B95-D3(BJ)": 107.1, "PBE0-D3(BJ)": 101.9, "r²SCAN-D4": 111.1, "CCSD(T)": 114.8, "range": "13.2 kJ/mol, 12% of their mean size", "signs": "agree"}, "of_which_zero_point_kJ_mol": 6.4, "entropy_at_298_K_J_mol_K": -157.3, "parting": ["Ti–Cl 2.39 Å, order 0.66", "Si–H 1.66 Å, order 0.39"], "forming": ["Ti–H 1.75 Å, order 0.50", "Si–Cl 2.36 Å, order 0.59"], "other_bonds_between_the_two": ["Ti–Si 2.98 Å, order 0.24"], "charge_on_the_first_reactants_atoms_e": -0.03, "structure_Å": "Ti 0.00 0.00 0.00; C -1.26 -1.39 -0.82; H -2.11 -1.62 -0.16; H -1.63 -0.85 -1.71; H -0.75 -2.32 -1.12; Cl 1.47 0.18 -1.60; Cl 1.34 0.40 1.94; Cl -1.44 1.62 0.26; Si 1.40 -1.95 1.76; H 1.61 -2.87 0.60; H 2.78 -1.81 2.29; H 0.04 -1.48 0.93; Si -0.04 -2.81 3.37; H -0.52 -1.70 4.23; H -1.21 -3.42 2.68; H 0.65 -3.83 4.20"}]}], "rates": {"°C": [100, 200, 300, 400], "log10_rate_constant_cm3_per_molecule_and_s": {"ωB97M-V": [-30.9, -27.4, -25.2, -23.6], "PW6B95-D3(BJ)": [-29.8, -26.6, -24.5, -23.0], "PBE0-D3(BJ)": [-29.0, -26.0, -24.0, -22.6], "r²SCAN-D4": [-30.3, -27.0, -24.8, -23.3], "CCSD(T)": [-30.8, -27.4, -25.1, -23.6], "range": [1.9, 1.4, 1.2, 1.0]}, "ωB97M-V_log10_chance_per_collision": [-21.4, -18.0, -15.8, -14.2], "ωB97M-V_limited_at_300_°C_by": "a saddle", "ωB97M-V_tunnelling_factor_at_the_highest_saddle": [1.0, 1.0, 1.0, 1.0]}, "run_times": ["search over shapes, conformers and spins, with the learned potential OrbMol-v2, 4 runs (8 atoms): 12 to 20 s each on 4 vCPUs (AMD EPYC, Intel Xeon).", "ωB97X-D3(BJ) relaxations and vibrations, and single points in four functionals, in PySCF, 2 runs (8 atoms): 135 to 237 s each on 8 vCPUs (AMD EPYC).", "ωB97X-D3(BJ) relaxations and vibrations, and single points in four functionals, in PySCF, 2 runs (8 atoms): 60 to 114 s each on 4 vCPUs (AMD EPYC, Intel Xeon).", "search for a reaction's path, with the learned potential OrbMol-v2, 2 runs (16 atoms): 249 to 250 s each on 16 vCPUs (Intel Xeon).", "ωB97X-D3(BJ) saddle search and vibrations, and single points in four functionals, in PySCF (16 atoms): 1,214 s on 8 vCPUs (AMD EPYC).", "CCSD(T) in a triple-zeta basis, and MP2 in that and a quadruple-zeta one, in PySCF (16 atoms): 4,080 s on 32 vCPUs (AMD EPYC).", "CCSD(T) in a triple-zeta basis, and MP2 in that and a quadruple-zeta one, in PySCF, 2 runs (8 atoms): 234 to 796 s each on 8 vCPUs (AMD EPYC).", "CCSD(T) in a triple-zeta basis, and MP2 in that and a quadruple-zeta one, in PySCF, 2 runs (8 atoms): 59 to 179 s each on 4 vCPUs (AMD EPYC)."]}